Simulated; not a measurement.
{"formula": "Ba2CeCu2Se5", "space_group": "C2/m", "property": "Bader charges", "method": {"name": "r²SCAN+rVV10, with Bader's analysis of the density", "program": "our DFT code", "known_error": "In our tests on over 100 crystals, our DFT code's and VASP's mean charges of an element differed by 0.01 e in the median, and by about 0.3 e at most, in perchlorates, where our DFT code's match a calculation with all the electrons."}, "notes": ["Sites are numbered by element in the order of the structure's list, and are given only where an element's atoms differ by 0.05 e or more.", "A Bader charge is not an oxidation state: in a salt it's usually smaller, and in an alloy it also counts how the atoms share the space.", "Our own script averages the atoms' charges, and gives any maximum of the density on a bond between two like atoms of a non-metal or metalloid to those atoms.", "The remaining notes are on the crystal's structure and ground state.", "r²SCAN leaves the 4f electron of trivalent Ce at the Fermi level, which can make an insulator a metal. A partly filled 4f shell has several states in r²SCAN, and a calculation can end in one that is up to 0.1 eV per atom above the lowest.", "r²SCAN+rVV10 puts Cu's and Ag's filled d levels too high, so such a compound's gap is typically 0.6 to 1.1 eV too narrow, and can close."], "caution": "The crystal's structure or ground state is in some doubt; see the notes after the results.", "values": {"mean_charges_e": {"Ba": 1.44, "Ce": 1.8, "Cu": 0.36, "Se": -1.08}, "charges_of_unlike_sites_e": {"Se1": -1.15, "Se2": -1.03, "Se3": -1.09}, "mean_basin_volumes_Å3": {"Ba": 26.6, "Ce": 19.3, "Cu": 14.5, "Se": 31.5}}, "structure": {"cell": {"a": 14.029, "b": 4.232, "c": 9.673, "beta": 115.76}, "sites": [["Ba", "4i", 0.176, 0, 0.6983], ["Ce", "2a", 0, 0, 0], ["Cu", "4i", 0.4482, 0, 0.7092], ["Se", "2d", 0, 0.5, 0.5], ["Se", "4i", 0.1474, 0, 0.3137], ["Se", "4i", 0.3829, 0, 0.0638]], "relaxed_in": "r²SCAN+rVV10", "starting_structure": "a guess, made by putting other elements into another crystal's structure, and relaxing or resizing it with learned potentials"}, "ground_state": {"method": "r²SCAN+rVV10", "program": "our DFT code", "energy_above_hull_meV_per_atom": 0, "magnetic_order": "none"}, "notes_on_the_results": {"notes": ["The remaining notes are on the crystal's structure and ground state.", "Its Ce comes out tetravalent, with no moment, which is doubtful in a compound without N, O, F or Cl: in our tests Ce was trivalent in all 30 such compounds that had a gap and a measured structure, though most of their formulas ask for that. So the real crystal, if it exists, may have moments on Ce, and then a narrower gap or none, whatever the method's usual error."]}, "run_times": {"this_property": ["Our DFT code, r²SCAN+rVV10 single point with Bader charges (10 atoms, 144 k-points): 1.9 min on 4 vCPUs (Intel Xeon)."]}}